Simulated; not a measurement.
{"series": "Pairs of Ca on a site of Ga with a defect on a site of N in wurtzite GaN, at the charge 0", "what_changes": "the partner", "about": "These values are gathered from the members' own records, and the series may have further members that aren't given here. A pair of members is compared in the methods that have both. The methods disagree on it if two put it in opposite orders, each by more than any stated margin, and it's otherwise too close to tell if one is within that margin. Signs are counted likewise. A percentage is null where the mean size is within the margin. Agreement between methods doesn't show that they're right.", "quantities": [{"quantity": "the relaxation volume, in Å³", "methods_and_checks": ["Plane-wave PAW DFT, from supercells' stresses, with each method on its own lattice. Against measurements, and as a share of their mean size, HSE06 missed the volumes of 12 dopants in Si, Ge, GaAs and diamond by 20% on average, the pressure shifts of 16 levels in Si, Ge, GaAs and InP by 19%, and the traceless dipoles of 6 defects in Si and diamond by 26%, with every clear sign right. Most of those levels' shifts are largely the band's own. No other host was checked, and so no oxide or nitride."], "members": [{"member": "As on a site of N", "HSE06": 26.8, "DD-r²SCAN": 26.5, "r²SCAN": 26.8}, {"member": "P on a site of N", "HSE06": 24.4, "DD-r²SCAN": 24.2, "r²SCAN": 24.4}, {"member": "S on a site of N", "HSE06": 22.3, "DD-r²SCAN": 22.2, "r²SCAN": 22.4}, {"member": "a vacancy of N", "HSE06": 6.9, "DD-r²SCAN": 6.7, "r²SCAN": 6.7}], "agreement": {"margin": 0.7, "all methods": {"on_each_member's_sign": {"agree": 4, "disagree": 0}, "on_each_pair's_order": {"agree": 6, "disagree": 0}}, "DD-r²SCAN against HSE06": {"on_each_member's_sign": {"agree": 4, "disagree": 0}, "on_each_pair's_order": {"agree": 6, "disagree": 0}, "mean_difference": -0.2, "mean_absolute_difference_as_percent_of_the_mean_size": 1.0, "mean_absolute_difference_in_changes_between_members_as_percent_of_their_mean_size": 1.0}, "r²SCAN against HSE06": {"on_each_member's_sign": {"agree": 4, "disagree": 0}, "on_each_pair's_order": {"agree": 6, "disagree": 0}, "mean_difference": -0.025, "mean_absolute_difference_as_percent_of_the_mean_size": 0.4, "mean_absolute_difference_in_changes_between_members_as_percent_of_their_mean_size": 1.5}}}]}